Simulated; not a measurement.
{"series": "Pairs of N on a site of O with a defect on a site of Al in rhombohedral LaAlO3, at the charge 0", "what_changes": "the partner", "about": "These values are gathered from the members' own records, and the series may have further members that aren't given here. A pair of members is compared in the methods that have both. The methods disagree on it if two put it in opposite orders, each by more than any stated margin, and it's otherwise too close to tell if one is within that margin. Signs are counted likewise. A percentage is null where the mean size is within the margin. Agreement between methods doesn't show that they're right.", "quantities": [{"quantity": "the relaxation volume, in Å³", "methods_and_checks": ["Plane-wave PAW DFT, from supercells' stresses, with each method on its own lattice. Against measurements, and as a share of their mean size, HSE06 missed the volumes of 12 dopants in Si, Ge, GaAs and diamond by 20% on average, the pressure shifts of 16 levels in Si, Ge, GaAs and InP by 19%, and the traceless dipoles of 6 defects in Si and diamond by 26%, with every clear sign right. Most of those levels' shifts are largely the band's own. No other host was checked, and so no oxide or nitride."], "members": [{"member": "Hf on a site of Al", "HSE06": 18.1, "DD-r²SCAN": 18.2, "r²SCAN": 17.9}, {"member": "Si on a site of Al", "HSE06": -2.9, "DD-r²SCAN": -2.8, "r²SCAN": -2.8}], "agreement": {"margin": 0.7, "all methods": {"on_each_member's_sign": {"agree": 2, "disagree": 0}, "on_each_pair's_order": {"agree": 1, "disagree": 0}}, "DD-r²SCAN against HSE06": {"on_each_member's_sign": {"agree": 2, "disagree": 0}, "on_each_pair's_order": {"agree": 1, "disagree": 0}, "mean_difference": 0.1, "mean_absolute_difference_as_percent_of_the_mean_size": 1.0, "mean_absolute_difference_in_changes_between_members_as_percent_of_their_mean_size": 0.0}, "r²SCAN against HSE06": {"on_each_member's_sign": {"agree": 2, "disagree": 0}, "on_each_pair's_order": {"agree": 1, "disagree": 0}, "mean_difference": -0.05, "mean_absolute_difference_as_percent_of_the_mean_size": 1.4, "mean_absolute_difference_in_changes_between_members_as_percent_of_their_mean_size": 1.4}}}]}